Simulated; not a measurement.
{"formula": "La4Pd12P", "space_group": "I4mm", "property": "orbital make-up of the electronic states", "method": {"name": "r²SCAN, with Löwdin's projections of the states", "program": "our DFT code", "known_error": "In our tests on 61 crystals, our DFT code and VASP agreed within 0.05 eV on a centre and 1 point on a share nine times in ten, but another choice of orbitals often changes a share by 10 to 60% of itself, and typically moves a centre by 0.1 eV, or by 0.3 for an early metal's d and 0.7 for a metal's p."}, "notes": ["Our DFT code projects the states on free atoms' orbitals, made orthogonal by Löwdin's method, and our own script averages over energy, so counts and shares are approximate.", "A shell's centre is the mean energy of the middle 80% of its filled states, over all its element's atoms, and its marks are the means around their 10% and 90% points. Its count includes its share of the bonds, so a formally empty shell has one too.", "Energies are from the Fermi level, and states are counted down to −12 eV, or −17 for La 5d and P 3p. A shell may have gaps between its marks, so its centre is a mean and needn't be a level. Weight in a distant band can pull a mark far out, and the centre too.", "Densities of states are of both spins, and are converged to about 5%, except beside narrow peaks and in dips. Those at the Fermi level are averaged over about 0.1 eV, so beside a steep edge they take in its tail.", "The rest of the states lies in shells that aren't named, such as most elements' outer s, or in no orbital, as between the atoms. Most metals' empty p shells aren't projected on, so their neighbours' counts and shares take in part of that weight.", "The d shell of La is wide enough to take in part of the neighbours' states, so its weight in the filled states and at the Fermi level can be too high.", "The f shell of La is empty in the free atom, so its count is mixed in from other states, and its weight in the filled states and at the Fermi level depends much on the projection."], "caution": "The crystal's structure or ground state is in some doubt; see the notes after the results.", "structure": {"cell": {"a": 8.557, "c": 8.582}, "sites": [["La", "8c", 0.2473, 0.2473, 0], ["Pd", "2a", 0, 0, 0.0453], ["Pd", "2a", 0, 0, 0.4857], ["Pd", "4b", 0, 0.5, -0.001], ["Pd", "8d", 0.2794, 0, 0.7463], ["Pd", "8d", 0.2503, 0, 0.2566], ["P", "2a", 0, 0, 0.7684]], "relaxed_in": "r²SCAN", "starting_structure": "a guess, made by putting other elements into another crystal's structure, and relaxing or resizing it with learned potentials"}, "values": {"filled_shells": {"La 5d": {"electrons_per_atom": 2.1, "centre_eV": -3.44, "lower_mark_eV": -5.1, "upper_mark_eV": -1.0}, "La 4f": {"electrons_per_atom": 0.2, "centre_eV": -2.98, "lower_mark_eV": -4.5, "upper_mark_eV": -1.0}, "Pd 4d": {"electrons_per_atom": 9.3, "centre_eV": -3.38, "lower_mark_eV": -4.8, "upper_mark_eV": -1.9}, "P 3p": {"electrons_per_atom": 3.7, "centre_eV": -4.87, "lower_mark_eV": -6.3, "upper_mark_eV": -0.9}}, "states_at_the_fermi_level_per_eV_per_atom": 0.22, "mean_states_per_eV_per_atom_in_ranges_from_the_fermi_level": {"−1.5 to 0 eV": 0.29, "−0.3 to 0 eV": 0.25, "0 to 0.3 eV": 0.24, "0 to 1.5 eV": 0.49}, "shares_at_the_fermi_level_percent": {"Pd 4d": 32, "La 5d": 23, "P 3p": 11, "La 4f": 3, "the rest": 31}, "states_at_the_fermi_level_per_eV_per_atom_of_its_element": {"La 5d": 0.21, "La 4f": 0.027, "Pd 4d": 0.1, "P 3p": 0.43}}, "ground_state": {"method": "r²SCAN", "program": "our DFT code", "energy_above_hull_meV_per_atom": 0, "magnetic_order": "none"}, "notes_on_the_results": {"notes": ["Within 1.5 eV of the Fermi level the density of states, per eV and atom and averaged over about 0.1 eV, is highest (1.06) at the lower end of that range. Within 1.5 eV of the Fermi level it is lowest (0.16) at −1.15 eV.", "The remaining notes are on the crystal's structure and ground state.", "The crystal's relaxation moved far from the starting structure."]}, "run_times": {"this_property": ["Our DFT code, r²SCAN single point with density of states (17 atoms, 6×6×6 k-mesh, 11×11×11 k-mesh for the density of states): 1.9 min on 16 vCPUs (Intel Xeon)."]}}